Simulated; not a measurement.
{"series": "The (111) films of Co (fcc)", "what_changes": "the thickness", "about": "These values are gathered from the members' own records, and the series may have further members that aren't given here. A pair of members is compared in the methods that have both. The methods disagree on it if two put it in opposite orders, each by more than any stated margin, and it's otherwise too close to tell if one is within that margin. Signs are counted likewise. A percentage is null where the mean size is within the margin. Agreement between methods doesn't show that they're right.", "quantities": [{"quantity": "the ballistic conductance per area along [10-1], in 1/(fΩ m²)", "methods_and_checks": ["Plane-wave DFT in VASP, for perfect, free-standing cuts through the crystal, relaxed in PBEsol in their shortest repeat, and scaled to each other method's lattice. Sizes are nominal. The ballistic conductance counts the open channels at 300 K, and isn't a resistivity. It hasn't been checked against measurements."], "members": [{"member": "0.20 nm, of Co", "PBEsol": 3.15, "r²SCAN": 2.28, "RPBE": 2.99}, {"member": "0.40 nm, of Co2", "PBEsol": 1.29, "r²SCAN": 1.08, "RPBE": 1.22}, {"member": "0.80 nm, of Co4", "note": "A start with moments didn't settle or gave no result, so a lower magnetic state may be missed.", "PBEsol": 1.28, "r²SCAN": 1.26, "RPBE": 1.16}, {"member": "1.00 nm, of Co5", "note": "A start with moments didn't settle or gave no result, so a lower magnetic state may be missed.", "PBEsol": 1.4, "r²SCAN": 1.18, "RPBE": 1.26}, {"member": "1.20 nm, of Co6", "PBEsol": 1.26, "r²SCAN": 1.2, "RPBE": 1.13}, {"member": "1.40 nm, of Co7", "PBEsol": 1.36, "r²SCAN": 1.16, "RPBE": 1.28}, {"member": "1.80 nm, of Co9", "note": "A start with moments didn't settle or gave no result, so a lower magnetic state may be missed.", "PBEsol": 1.3, "r²SCAN": 1.14, "RPBE": 1.23}, {"member": "2.20 nm, of Co11", "PBEsol": 1.3, "r²SCAN": 1.14, "RPBE": 1.22}, {"member": "3.00 nm, of Co15", "PBEsol": 1.31, "r²SCAN": 1.13, "RPBE": 1.24}, {"member": "4.00 nm, of Co20", "note": "A start with moments didn't settle or gave no result, so a lower magnetic state may be missed.", "PBEsol": 1.31, "r²SCAN": 1.13, "RPBE": 1.24}], "agreement": {"margin": 0.05, "all methods": {"on_each_member's_sign": {"agree": 10, "disagree": 0}, "on_each_pair's_order": {"agree": 10, "disagree": 12, "too_close_to_tell": 23}}, "r²SCAN against PBEsol": {"on_each_member's_sign": {"agree": 10, "disagree": 0}, "on_each_pair's_order": {"agree": 11, "disagree": 2, "too_close_to_tell": 32}, "mean_difference": -0.226, "mean_absolute_difference_as_percent_of_the_mean_size": 15.1, "mean_absolute_difference_in_changes_between_members_as_percent_of_their_mean_size": 50.1}, "RPBE against PBEsol": {"on_each_member's_sign": {"agree": 10, "disagree": 0}, "on_each_pair's_order": {"agree": 15, "disagree": 0, "too_close_to_tell": 30}, "mean_difference": -0.099, "mean_absolute_difference_as_percent_of_the_mean_size": 6.6, "mean_absolute_difference_in_changes_between_members_as_percent_of_their_mean_size": 9.6}}}, {"quantity": "the ballistic conductance per area along [1-21], in 1/(fΩ m²)", "methods_and_checks": ["Plane-wave DFT in VASP, for perfect, free-standing cuts through the crystal, relaxed in PBEsol in their shortest repeat, and scaled to each other method's lattice. Sizes are nominal. The ballistic conductance counts the open channels at 300 K, and isn't a resistivity. It hasn't been checked against measurements."], "members": [{"member": "0.20 nm, of Co", "PBEsol": 3.07, "r²SCAN": 2.23, "RPBE": 2.91}, {"member": "0.40 nm, of Co2", "PBEsol": 1.25, "r²SCAN": 1.04, "RPBE": 1.18}, {"member": "0.80 nm, of Co4", "note": "A start with moments didn't settle or gave no result, so a lower magnetic state may be missed.", "PBEsol": 1.23, "r²SCAN": 1.2, "RPBE": 1.11}, {"member": "1.00 nm, of Co5", "note": "A start with moments didn't settle or gave no result, so a lower magnetic state may be missed.", "PBEsol": 1.36, "r²SCAN": 1.12, "RPBE": 1.22}, {"member": "1.20 nm, of Co6", "PBEsol": 1.21, "r²SCAN": 1.14, "RPBE": 1.08}, {"member": "1.40 nm, of Co7", "PBEsol": 1.32, "r²SCAN": 1.1, "RPBE": 1.23}, {"member": "1.80 nm, of Co9", "note": "A start with moments didn't settle or gave no result, so a lower magnetic state may be missed.", "PBEsol": 1.27, "r²SCAN": 1.08, "RPBE": 1.19}, {"member": "2.20 nm, of Co11", "PBEsol": 1.26, "r²SCAN": 1.09, "RPBE": 1.18}, {"member": "3.00 nm, of Co15", "PBEsol": 1.28, "r²SCAN": 1.08, "RPBE": 1.2}, {"member": "4.00 nm, of Co20", "note": "A start with moments didn't settle or gave no result, so a lower magnetic state may be missed.", "PBEsol": 1.27, "r²SCAN": 1.08, "RPBE": 1.21}], "agreement": {"margin": 0.05, "all methods": {"on_each_member's_sign": {"agree": 10, "disagree": 0}, "on_each_pair's_order": {"agree": 9, "disagree": 11, "too_close_to_tell": 25}}, "r²SCAN against PBEsol": {"on_each_member's_sign": {"agree": 10, "disagree": 0}, "on_each_pair's_order": {"agree": 11, "disagree": 5, "too_close_to_tell": 29}, "mean_difference": -0.236, "mean_absolute_difference_as_percent_of_the_mean_size": 16.3, "mean_absolute_difference_in_changes_between_members_as_percent_of_their_mean_size": 48.7}, "RPBE against PBEsol": {"on_each_member's_sign": {"agree": 10, "disagree": 0}, "on_each_pair's_order": {"agree": 16, "disagree": 0, "too_close_to_tell": 29}, "mean_difference": -0.101, "mean_absolute_difference_as_percent_of_the_mean_size": 7.0, "mean_absolute_difference_in_changes_between_members_as_percent_of_their_mean_size": 9.8}}}, {"quantity": "the excess energy over the bulk and any surplus element, for the nominal surface, as a mean of both faces, in J/m²", "methods_and_checks": ["Plane-wave DFT in VASP, for perfect, free-standing cuts through the crystal, relaxed in PBEsol in their shortest repeat, and scaled to each other method's lattice. Sizes are nominal. The ballistic conductance counts the open channels at 300 K, and isn't a resistivity. It hasn't been checked against measurements."], "members": [{"member": "0.20 nm, of Co", "PBEsol": 2.67, "r²SCAN": 2.49, "RPBE": 2.01}, {"member": "0.40 nm, of Co2", "PBEsol": 2.4, "r²SCAN": 2.28, "RPBE": 1.8}, {"member": "0.80 nm, of Co4", "note": "A start with moments didn't settle or gave no result, so a lower magnetic state may be missed.", "PBEsol": 2.42, "r²SCAN": 2.38, "RPBE": 1.81}, {"member": "1.00 nm, of Co5", "note": "A start with moments didn't settle or gave no result, so a lower magnetic state may be missed.", "PBEsol": 2.49, "r²SCAN": 2.38, "RPBE": 1.87}, {"member": "1.20 nm, of Co6", "PBEsol": 2.44, "r²SCAN": 2.4, "RPBE": 1.82}, {"member": "1.40 nm, of Co7", "PBEsol": 2.48, "r²SCAN": 2.38, "RPBE": 1.86}, {"member": "1.80 nm, of Co9", "note": "A start with moments didn't settle or gave no result, so a lower magnetic state may be missed.", "PBEsol": 2.47, "r²SCAN": 2.38, "RPBE": 1.84}, {"member": "2.20 nm, of Co11", "PBEsol": 2.47, "r²SCAN": 2.38, "RPBE": 1.84}, {"member": "3.00 nm, of Co15", "PBEsol": 2.46, "r²SCAN": 2.38, "RPBE": 1.84}, {"member": "4.00 nm, of Co20", "note": "A start with moments didn't settle or gave no result, so a lower magnetic state may be missed.", "PBEsol": 2.45, "r²SCAN": 2.39, "RPBE": 1.84}], "agreement": {"margin": 0.03, "all methods": {"on_each_member's_sign": {"agree": 10, "disagree": 0}, "on_each_pair's_order": {"agree": 15, "disagree": 0, "too_close_to_tell": 30}}, "r²SCAN against PBEsol": {"on_each_member's_sign": {"agree": 10, "disagree": 0}, "on_each_pair's_order": {"agree": 16, "disagree": 0, "too_close_to_tell": 29}, "mean_difference": -0.091, "mean_absolute_difference_as_percent_of_the_mean_size": 3.7, "mean_absolute_difference_in_changes_between_members_as_percent_of_their_mean_size": 66.8}, "RPBE against PBEsol": {"on_each_member's_sign": {"agree": 10, "disagree": 0}, "on_each_pair's_order": {"agree": 19, "disagree": 0, "too_close_to_tell": 26}, "mean_difference": -0.622, "mean_absolute_difference_as_percent_of_the_mean_size": 25.1, "mean_absolute_difference_in_changes_between_members_as_percent_of_their_mean_size": 24.5}}}]}